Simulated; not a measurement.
{"formula": "Fr(O2)4", "space_group": "Immm", "property": "Bader charges", "method": {"name": "r²SCAN, with Bader's analysis of the density", "program": "our DFT code", "known_error": "In our tests on over 100 crystals, our DFT code's and VASP's mean charges of an element differed by 0.01 e in the median, and by about 0.3 e at most, in perchlorates, where our DFT code's match a calculation with all the electrons."}, "notes": ["Sites are numbered by element in the order of the structure's list, and are given only where an element's atoms differ by 0.05 e or more.", "A Bader charge is not an oxidation state: in a salt it's usually smaller, and in an alloy it also counts how the atoms share the space.", "Our own script averages the atoms' charges, and gives any maximum of the density on a bond between two like atoms of a non-metal or metalloid to those atoms.", "The values leave out spin–orbit coupling.", "The remaining notes are on the crystal's structure and ground state.", "Nearly all the compounds of Fr from which the hull is built are copies of like elements' compounds, so a missing competing phase is likelier than usual.", "Where the moments lie on non-metals, the gap in r²SCAN can be far narrower than a hybrid functional's.", "r²SCAN can choose the wrong magnetic order, or give one to a crystal that really has none."], "caution": "The crystal's structure or ground state is in some doubt; see the notes after the results.", "values": {"mean_charges_e": {"Fr": 0.97, "O": -0.12}, "charges_of_unlike_sites_e": {"O1": -0.16, "O2": -0.08}, "mean_basin_volumes_Å3": {"Fr": 40.1, "O": 13.8}}, "structure": {"cell": {"a": 6.439, "b": 6.63, "c": 7.05}, "sites": [["Fr", "2a", 0, 0, 0], ["O", "8l", 0, 0.3108, 0.4117], ["O", "8m", 0.2559, 0, 0.4134]], "relaxed_in": "r²SCAN", "starting_structure": "a guess, made by putting other elements into another crystal's structure, with its cell estimated from like compounds, by learned potentials and a fit to DFT's volumes"}, "ground_state": {"method": "r²SCAN", "program": "our DFT code", "energy_above_hull_meV_per_atom": 0, "magnetic_order": "ferrimagnetic", "kind_of_order_is_decided_in_this_method": false}, "notes_on_the_results": {"notes": ["The remaining notes are on the crystal's structure and ground state.", "The crystal's relaxation began in space group C2 with 9 atoms in the primitive cell, and ended within 0.03 Å of the higher symmetry of space group Immm.", "Started from a learned potential's guess instead, DFT relaxes the crystal into another form, with space group Immm and 16.54 Å³ per atom, which is 4 meV per atom lower.", "The magnetic order is undecided, since the lowest states are too close to rank with confidence.", "The gap depends on the order: in r²SCAN and on the same k-points, another state, with opposed spins and no net moment, has a gap that is 0.12 eV narrower."]}, "run_times": {"this_property": ["Our DFT code, r²SCAN single point with Bader charges (18 atoms, 147 k-points, spin-polarised): 48 s on 16 vCPUs (AMD EPYC)."]}}